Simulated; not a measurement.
{"property": "how strain changes a point defect's energies", "host": "α-Al2O3", "formula": "Al2O3", "defect": "Hf on a site of Al paired with N on a site of O", "symbol": "Hf_Al–N_O", "method": "Plane-wave PAW DFT, in a supercell of 190 sites with one k-point away from Γ, Gaussian smearing of 0.01 eV and no symmetry, at 0 K and without vibrations, dispersion or spin–orbit coupling. Each charge starts from its own lowest site, structure and spin, which a search of many sites, rebonded shapes and random moves had found in r²SCAN and HSE06, without strain and with an older build. HSE06 relaxed the atoms to 0.005 eV/Å without strain, and to 0.01 at each strain of the series. DD-r²SCAN and r²SCAN each moved the atoms again, without strain. Each method has its own lattice and elastic constants, and its cutoff's middle is 510 eV in HSE06, 570 eV in DD-r²SCAN and 570 eV in r²SCAN. DD-r²SCAN is a dielectric-dependent global hybrid on r²SCAN, whose 32.2% of exact exchange is the inverse of r²SCAN's optical permittivity. G₀W₀ gives only the slope of the host's gap, on r²SCAN's orbitals and lattice and among 4×4×4 k-points. Each relaxed cell was searched for lower electronic states, with an open shell's net spin held. A strained one starts from the unstrained structure and magnetic order, so another form may come lower under strain. Dipoles come from the stress less the perfect supercell's, averaged over the defect's own symmetry. Charged formation energies have Kumagai and Oba's correction, with r²SCAN's static permittivity and its slope in the strain. Their dipoles take the band edge's own slope, in place of the program's estimated offset.", "known_error": "Against measurements, and as a share of their mean size, HSE06 missed the volumes of 12 dopants in Si, Ge, GaAs and diamond by 20% on average, the pressure shifts of 16 levels in Si, Ge, GaAs and InP by 19%, and the traceless dipoles of 6 defects in Si and diamond by 26%, with every clear sign right. Most of those levels' shifts are largely the band's own. No other host was checked, and so no oxide or nitride.", "definitions": "Strain and stress are positive in tension. The conventional cell's a lies along x and its b in the plane of x and y, and tensors are listed as xx, yy, zz, yz, xz and xy. The elastic dipole is minus the formation energy's slope in the strain, with the atoms' chemical potentials fixed. The relaxation volume is that energy's slope in the pressure, where 1 Å³ is 6.24 meV/GPa. It's the crystal's change of volume at a fixed number of sites. An atom's listed neighbours are only its nearest, and may leave out bonds that are over about a tenth longer. A charged defect's values depend on where its electrons go, and have the Fermi level tied to the valence band's top unless they name the conduction band. Where a strain splits either edge, dipoles and slopes take its mean, while the series takes the highest valence state and the lowest conduction one. Under biaxial strain the crystal is a film on the named plane with a free face, and under uniaxial stress a bar along the named direction with free sides, both by linear elasticity. Slopes are for the printed orientation under each equivalent plane or direction. The series takes at each sign the one that lowers the energy most, as if the defect could turn. Each charge is oriented and turned by itself, so the difference of two charges' printed slopes needn't be a level's. The values hold only for the printed form and its copies under the host's symmetry. Any form on an unlike site or along an unlike bond wasn't strained, though it can lie close in energy and have slopes of the other sign.", "notes": ["By the search it can also take the charge -2, +2 and +4, at which it wasn't strained.", "All the methods share a supercell and k-point that needn't have the host's symmetry. Where an unpaired electron has nearly equal orbitals to choose from, that can pick one or turn the dipole."], "host_crystal": {"space_group": "R-3c", "a_b_c_Å": {"HSE06": [4.753, 4.753, 12.98], "DD-r²SCAN": [4.719, 4.719, 12.89], "r²SCAN": [4.759, 4.759, 12.996]}, "volume_per_atom_Å3": {"HSE06": 8.46, "DD-r²SCAN": 8.29, "r²SCAN": 8.5}, "bulk_modulus_GPa": {"HSE06": 258, "DD-r²SCAN": 277, "r²SCAN": 255}, "elastic_constants_in_HSE06_GPa": {"C11": 500, "C12": 166, "C13": 121, "C14": 21, "C24": -21, "C33": 503, "C44": 150, "C56": 21, "C66": 167}, "band_gap_eV": {"HSE06": 8.17, "DD-r²SCAN": 10.51, "r²SCAN": 7.15}, "gap_under_pressure_meV_per_GPa": {"HSE06": 51.3, "DD-r²SCAN": 50.2, "r²SCAN": 49.6, "G₀W₀": 56.8}, "dipole_to_add_per_unit_charge_for_the_conduction_band_in_HSE06_eV": [17.6, 17.6, 5.3, 0.0, 0.0, 0.0]}, "states": [{"charge": 1, "net_spin_μB": 1, "structure_in_HSE06": {"point_group_within_0.04_Å": "1", "in_words": "One N has 3 Al at 1.91 to 2.05 Å and 1 Hf at 2.16 Å, and lies on a site of O, which in the perfect crystal has 4 neighbours at a mean 1.91 Å. One Hf has 5 O at 1.97 to 2.14 Å, 1 N at 2.16 Å and 1 Al at 2.83 Å, and lies on a site of Al, which in the perfect crystal has 6 neighbours at a mean 1.91 Å. The largest moments, in μB, are 0.69 on N.", "nearest_atoms_Å": ["N 0.39 -0.67 -0.75", "Hf -0.39 0.67 0.75", "Al -0.43 -2.17 -1.58", "Al 2.08 -0.80 0.18", "O -1.25 2.27 1.52", "O 1.40 0.54 1.56", "O -1.40 -0.87 1.49", "Al -0.49 0.62 -2.08", "O 0.28 2.00 -0.72", "O -1.95 0.61 -0.73"]}, "Bader_charges_and_volumes_in_HSE06": "N -1.62 e and 12.7 Å³; Hf +2.70 e and 9.3 Å³; the perfect host's Al +2.59 e and 3.1 Å³; the perfect host's O -1.72 e and 12.0 Å³", "elastic_dipole_eV": {"HSE06": [17.8, 18.8, 22.6, 1.5, 2.7, -0.8], "DD-r²SCAN": [19.2, 20.4, 23.8, 1.7, 3.0, -1.0], "r²SCAN": [17.6, 18.4, 22.4, 1.4, 2.7, -0.7]}, "relaxation_volume_Å3": {"HSE06": 12.3, "DD-r²SCAN": 12.3, "r²SCAN": 12.3}, "relaxation_volume_with_the_Fermi_level_at_the_conduction_band_Å3": {"HSE06": 20.5, "DD-r²SCAN": 20.3, "r²SCAN": 20.2}, "slopes_of_the_formation_energy": {"meV_per_%_of_biaxial_strain": {"(0 0 1)": {"HSE06": -256, "DD-r²SCAN": -281, "r²SCAN": -254}}, "meV_per_%_of_strain_under_uniaxial_stress": {"[1 0 0], [1 1 0]": {"HSE06": -81, "DD-r²SCAN": -88, "r²SCAN": -82}, "[0 1 0]": {"HSE06": -108, "DD-r²SCAN": -121, "r²SCAN": -105}}}}, {"charge": 0, "net_spin_μB": 0, "structure_in_HSE06": {"point_group_within_0.1_Å": "1", "in_words": "One Hf has 5 O at 1.98 to 2.14 Å, 1 N at 2.01 Å and 2 Al at 2.75 to 2.81 Å, and lies on a site of Al, which in the perfect crystal has 6 neighbours at a mean 1.91 Å. One N has 3 Al at 1.84 to 1.94 Å and 1 Hf at 2.01 Å, and lies on a site of O, which in the perfect crystal has 4 neighbours at a mean 1.91 Å.", "nearest_atoms_Å": ["N -0.36 -0.60 -0.72", "Hf 0.36 0.60 0.72", "Al 0.40 -2.08 -1.49", "Al -2.03 -0.76 0.11", "Al 0.40 0.61 -2.04", "O -1.42 0.57 1.58", "O 1.43 -0.86 1.56", "O 1.23 2.29 1.53", "O 1.97 0.64 -0.69", "O -0.30 2.04 -0.70"]}, "Bader_charges_and_volumes_in_HSE06": "Hf +2.66 e and 9.3 Å³; N -2.21 e and 13.4 Å³", "elastic_dipole_eV": {"HSE06": [21.8, 20.8, 17.1, 0.7, -0.5, -0.6], "DD-r²SCAN": [23.5, 22.4, 18.3, 0.6, -0.5, -0.7], "r²SCAN": [21.5, 20.4, 16.9, 0.6, -0.5, -0.6]}, "relaxation_volume_Å3": {"HSE06": 12.3, "DD-r²SCAN": 12.3, "r²SCAN": 12.3}, "slopes_of_the_formation_energy": {"meV_per_%_of_biaxial_strain": {"(0 0 1)": {"HSE06": -343, "DD-r²SCAN": -371, "r²SCAN": -340}}, "meV_per_%_of_strain_under_uniaxial_stress": {"[1 0 0]": {"HSE06": -125, "DD-r²SCAN": -137, "r²SCAN": -126}, "[0 1 0]": {"HSE06": -124, "DD-r²SCAN": -135, "r²SCAN": -123}, "[1 1 0]": {"HSE06": -111, "DD-r²SCAN": -121, "r²SCAN": -111}}}}, {"charge": -1, "net_spin_μB": 1, "structure_in_HSE06": {"point_group_within_0.04_Å": "1", "in_words": "One Hf has 1 N at 2.05 Å, 5 O at 2.06 to 2.21 Å and 4 Al at 2.72 to 2.91 Å, and lies on a site of Al, which in the perfect crystal has 6 neighbours at a mean 1.91 Å. One N has 3 Al at 1.82 to 1.92 Å and 1 Hf at 2.05 Å, and lies on a site of O, which in the perfect crystal has 4 neighbours at a mean 1.91 Å. The largest moments, in μB, are 0.64 on Hf.", "nearest_atoms_Å": ["N -0.39 -0.61 -0.73", "Hf 0.39 0.61 0.73", "Al 0.38 -2.08 -1.49", "Al -2.02 -0.73 0.12", "Al 0.37 0.62 -1.99", "O 1.22 2.31 1.53", "O -1.52 0.54 1.56", "O 1.49 -0.95 1.55", "O 2.00 0.61 -0.75", "O -0.36 2.07 -0.75", "Al 2.82 -0.76 0.16", "Al 0.39 3.46 0.15"]}, "Bader_charges_and_volumes_in_HSE06": "Hf +2.14 e and 11.0 Å³; N -2.26 e and 13.6 Å³", "elastic_dipole_eV": {"HSE06": [30.4, 27.3, 13.4, -0.9, -0.2, -2.2], "DD-r²SCAN": [32.3, 29.4, 14.5, -1.0, -0.3, -2.2], "r²SCAN": [30.8, 26.9, 11.9, -0.6, -0.2, -2.4]}, "relaxation_volume_Å3": {"HSE06": 14.5, "DD-r²SCAN": 14.5, "r²SCAN": 14.3}, "relaxation_volume_with_the_Fermi_level_at_the_conduction_band_Å3": {"HSE06": 6.3, "DD-r²SCAN": 6.4, "r²SCAN": 6.4}, "slopes_of_the_formation_energy": {"meV_per_%_of_biaxial_strain": {"(0 0 1)": {"HSE06": -512, "DD-r²SCAN": -547, "r²SCAN": -521}}, "meV_per_%_of_strain_under_uniaxial_stress": {"[1 0 0]": {"HSE06": -201, "DD-r²SCAN": -214, "r²SCAN": -210}, "[0 1 0]": {"HSE06": -193, "DD-r²SCAN": -207, "r²SCAN": -197}, "[1 1 0]": {"HSE06": -144, "DD-r²SCAN": -158, "r²SCAN": -144}}}}], "levels": [{"transition": "(+1/0)", "above_the_valence_band_eV": {"HSE06": 2.15, "DD-r²SCAN": 3.32, "r²SCAN": 1.44}, "growth_of_its_distance_from_the_valence_band_meV_per_GPa": {"HSE06": 0, "DD-r²SCAN": 0, "r²SCAN": 0}, "growth_of_its_distance_from_the_conduction_band_meV_per_GPa": {"HSE06": 51, "DD-r²SCAN": 50, "r²SCAN": 50}}, {"transition": "(0/-1)", "above_the_valence_band_eV": {"HSE06": 7.48, "DD-r²SCAN": 8.61, "r²SCAN": 6.69}, "growth_of_its_distance_from_the_valence_band_meV_per_GPa": {"HSE06": 14, "DD-r²SCAN": 14, "r²SCAN": 13}, "growth_of_its_distance_from_the_conduction_band_meV_per_GPa": {"HSE06": 38, "DD-r²SCAN": 37, "r²SCAN": 37}}], "agreement_of_the_methods": "Each of the defect's volumes and slopes has 3 methods. Of the 19 that aren't close to zero, they agree on every sign, and their range is a median 6% of the largest size. They agree on the order of the charges' volumes.", "series_in_HSE06": {"hydrostatic_pressure": {"volume_change_%": [-1.5, 0.0, 1.5], "pressure_GPa": [3.99, 0.0, -3.74], "band_gap_eV": [8.369, 8.17, 7.973], "charge_+1": {"change_in_formation_energy_meV": [301, 0, -291], "the_same_at_the_conduction_band_meV": [500, 0, -488], "mean_distance_from_N_to_its_3_nearest_Al_Å": [1.949, 1.961, 1.972], "mean_distance_from_Hf_to_its_5_nearest_O_Å": [2.025, 2.032, 2.038]}, "charge_0": {"change_in_formation_energy_meV": [302, 0, -292], "mean_distance_from_Hf_to_its_5_nearest_O_Å": [2.054, 2.062, 2.069], "mean_distance_from_N_to_its_3_nearest_Al_Å": [1.874, 1.882, 1.891]}, "charge_-1": {"change_in_formation_energy_meV": [354, 0, -345], "mean_distance_from_Hf_to_its_1_nearest_N_Å": [2.044, 2.049, 2.055], "mean_distance_from_N_to_its_3_nearest_Al_Å": [1.853, 1.861, 1.87]}, "(+1/0)_above_the_valence_band_eV": [2.149, 2.149, 2.148], "(0/-1)_above_the_valence_band_eV": [7.535, 7.483, 7.43]}, "biaxial_strain_on_(0 0 1)": {"strain_%": [-2.0, -1.0, 0.0, 1.0, 2.0], "stress_GPa": [-13.01, -6.29, 0.0, 5.88, 11.37], "volume_change_per_unit_strain": 1.52, "band_gap_eV": [8.594, 8.408, 8.17, 7.843, 7.519], "rise_of_the_valence_top_beyond_its_mean_slope_meV": [222, 88, 0, -2, -6], "charge_+1": {"change_in_formation_energy_meV": [749, 347, 0, -253, -501], "the_same_at_the_conduction_band_meV": [1173, 585, 0, -580, -1152], "mean_distance_from_N_to_its_3_nearest_Al_Å": [1.937, 1.949, 1.961, 1.973, 1.985], "mean_distance_from_Hf_to_its_5_nearest_O_Å": [2.015, 2.023, 2.032, 2.04, 2.049]}, "charge_0": {"change_in_formation_energy_meV": [713, 350, 0, -336, -659], "mean_distance_from_Hf_to_its_5_nearest_O_Å": [2.044, 2.052, 2.062, 2.071, 2.08], "mean_distance_from_N_to_its_3_nearest_Al_Å": [1.864, 1.873, 1.882, 1.892, 1.902]}, "charge_-1": {"change_in_formation_energy_meV": [802, 426, 0, -510, -1015], "mean_distance_from_Hf_to_its_1_nearest_N_Å": [2.028, 2.039, 2.049, 2.06, 2.073], "mean_distance_from_N_to_its_3_nearest_Al_Å": [1.845, 1.853, 1.861, 1.87, 1.878]}, "(+1/0)_above_the_valence_band_eV": [2.113, 2.151, 2.149, 2.065, 1.99], "(0/-1)_above_the_valence_band_eV": [7.572, 7.559, 7.483, 7.309, 7.127]}, "uniaxial_stress_along_[1 0 0]_unless_another_is_named": {"strain_%": [-1.0, 0.0, 1.0], "stress_GPa": [-4.3, 0.0, 4.23], "volume_change_per_unit_strain": 0.53, "band_gap_eV": [8.242, 8.17, 8.053], "rise_of_the_valence_top_beyond_its_mean_slope_meV": [40, 0, 0], "charge_+1": {"direction": ["[1 0 0]", null, "[0 1 0]"], "change_in_formation_energy_meV": [120, 0, -109], "the_same_at_the_conduction_band_meV": [192, 0, -226], "mean_distance_from_N_to_its_3_nearest_Al_Å": [1.954, 1.961, 1.966], "mean_distance_from_Hf_to_its_5_nearest_O_Å": [2.027, 2.032, 2.034]}, "charge_0": {"direction": ["[1 1 0]", null, "[1 0 0]"], "change_in_formation_energy_meV": [112, 0, -125], "mean_distance_from_Hf_to_its_5_nearest_O_Å": [2.06, 2.062, 2.067], "mean_distance_from_N_to_its_3_nearest_Al_Å": [1.878, 1.882, 1.887]}, "charge_-1": {"direction": ["[1 1 0]", null, "[1 0 0]"], "change_in_formation_energy_meV": [104, 0, -206], "mean_distance_from_Hf_to_its_1_nearest_N_Å": [2.043, 2.049, 2.046], "mean_distance_from_N_to_its_3_nearest_Al_Å": [1.858, 1.861, 1.866]}, "(+1/0)_above_the_valence_band_eV": [2.141, 2.149, 2.133], "(0/-1)_above_the_valence_band_eV": [7.474, 7.483, 7.401]}}, "run_times": ["HSE06 relaxation and search for lower states of the perfect supercell, in the DFT code (190 atoms): 35 s on one H200.", "HSE06 relaxation and search for lower states, in the DFT code, 3 runs (190 atoms): 31 to 38 s each on one H100.", "HSE06 relaxations and searches for lower states under strain of the perfect supercell, in the DFT code (190 atoms): 43 s on one H100.", "HSE06 relaxations and searches for lower states under strain of the perfect supercell, in the DFT code, 4 runs (190 atoms): 38 to 74 s each on one H200.", "HSE06 relaxations and searches for lower states under strain, in the DFT code, 3 runs (190 atoms): 157 to 239 s each on one H100.", "DD-r²SCAN relaxation and search for lower states of the perfect supercell, in the DFT code (190 atoms): 36 s on one H200.", "DD-r²SCAN relaxation and search for lower states, in the DFT code, 3 runs (190 atoms): 38 to 61 s each on one H100.", "r²SCAN relaxation and search for lower states of the perfect supercell, in the DFT code (190 atoms): 118 s on 8 vCPUs (AMD EPYC).", "r²SCAN relaxation and search for lower states, in the DFT code, 3 runs (190 atoms): 195 to 341 s each on 8 vCPUs (AMD EPYC 9755)."]}